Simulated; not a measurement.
{"material": "perovskite LaGaO₃, stress-free", "wanted": "its energy against competing phases", "series": ["perovskite LaMO₃, stress-free: M changes", "perovskite AGaO₃, stress-free: A changes"], "method": "Plane-wave PAW DFT in VASP 6.6.1 (a patched build, r10), at 0 K and without spin, in a neutral periodic cell, La₄Ga₄O₁₂. It has a cutoff of 600 eV, mostly the GW potentials, a correction for Pulay stress, and 16 k-points, moved a quarter of a step off Γ. The learned potential PET-MAD searched for distortions from 34 shaken starts, and PBEsol relaxed its lowest 2 minima and went on from the lowest. Each functional relaxed the atoms and the lattice itself, and went on downhill wherever a vibration at Γ was unstable, alone or with a strain, whose stiffness was taken from the learned potential. So only distortions with this cell's period were tried. Each other phase has its own search and relaxations, in a cell and on a k-mesh of its own. The ilmenite-type and 4H hexagonal cells had no test of their vibrations in DFT. HSE06's energies are for the r²SCAN+rVV10 structures, as PBEsol's on a fine k-mesh plus the hybrid's change from it on a coarse one.", "definitions": "A formula unit is that of the undoped host, LaGaO₃, with its share of any added or missing atoms. Energies have no zero-point or thermal part, and no surfaces. A cell's framework is the bonds of the cations on Ga's sites, up to 1.3 times each one's mean length. The cell counts as its phase while it keeps most of the ideal framework's bonds, gains few others, and keeps roughly its shape, so it may be tilted, distorted, or rebuilt around a dopant. Coordinations are Hoppe's effective ones.", "known_errors": ["These energies have no check against measurements for such oxides.", "In four cases, finer k-meshes moved these energies by up to 1.5 meV per formula unit (6% of that difference), and HSE06's by up to 4 meV (1% of that one).", "The learned potential slightly favours polar forms. Of the first 135 cells that were searched again from another seed, two ended lower, by 1 and 4 meV per formula unit. "], "doubts": ["Some of these results are doubtful; see the notes after them."], "the ilmenite-type phase's energy over the perovskite one's, in meV per formula unit": {"r²SCAN+rVV10": 1197.1, "PBEsol": 1022.4, "LDA": 1139.2, "HSE06": 1039.3, "methods_agree_on_the_sign": "yes"}, "the 4H hexagonal phase's energy over the perovskite one's, in meV per formula unit": {"r²SCAN+rVV10": 428.5, "PBEsol": 406.1, "LDA": 441.2, "HSE06": 406.2, "methods_agree_on_the_sign": "yes"}, "each_phase_in_r²SCAN+rVV10": {"perovskite": {"space_group": "Pnma", "a_b_c_A": [3.891, 3.891, 3.883], "volume_per_formula_unit_A3": 58.8, "mean_bond_A_and_coordination": {"La": [2.592, 8.6], "Ga": [1.977, 6.0]}, "framework's_bonds": {"ideal": 24, "lost": 0, "new": 0}, "largest_shift_from_an_ideal_site_A": 0.39, "HSE06_gap_eV": 5.5}, "ilmenite-type": {"space_group": "R-3", "a_b_c_A": [5.453, 5.453, 15.195], "volume_per_formula_unit_A3": 65.23, "mean_bond_A_and_coordination": {"La": [2.395, 5.3], "Ga": [2.021, 5.9]}, "framework's_bonds": {"ideal": 12, "lost": 0, "new": 0}, "largest_shift_from_an_ideal_site_A": 0.2, "HSE06_gap_eV": 5.38}, "4H hexagonal": {"space_group": "Cc", "a_b_c_A": [5.522, 5.509, 9.178], "volume_per_formula_unit_A3": 60.5, "mean_bond_A_and_coordination": {"La": [2.581, 7.7], "Ga": [1.971, 5.9]}, "framework's_bonds": {"ideal": 24, "lost": 0, "new": 0}, "largest_shift_from_an_ideal_site_A": 0.57, "HSE06_gap_eV": 5.75}}, "notes_on_the_results": {"doubts": ["From some starts the learned potential relaxed the ilmenite-type cell into another structure, which it put about 374 meV per formula unit lower, so that cell is probably only metastable."]}, "run_times": ["a search with the learned potential PET-MAD, 3 runs (10 to 20 atoms): 31 to 95 s each on 16 vCPUs (AMD EPYC).", "PBEsol permittivity and Born charges by perturbation theory in Quantum ESPRESSO (20 atoms): 1,435 s on 16 vCPUs (AMD EPYC).", "PBEsol forces on displaced atoms in Quantum ESPRESSO, 3 runs (20 atoms): 326 to 370 s each on 16 vCPUs (AMD EPYC, Intel Xeon).", "a relaxation with the learned potential PET-MAD (10 atoms): 22 s on 8 vCPUs (AMD EPYC)."]}